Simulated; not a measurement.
{"title": "Diffusion of Cr through RhSi, as an interstitial", "series": ["Cr in silicides, between the sites", "Guests in RhSi, between the sites"], "method": "Plane-wave PAW DFT in our DFT code, in a neutral periodic cell of the ideal crystal, of fixed size, at 0 K, with no zero-point energy or spin–orbit coupling. The learned potential PET-OMat-S 1.0 proposed starting structures, and gives none of the values. r²SCAN relaxed them with quicker settings: a 2×2×2 k-mesh, a smearing of 0.2 eV, coarser grids, larger cores for a host's late metals, and plane waves that fade out around 390 eV. r²SCAN's energies are single points at those structures, on a 6×6×5 mesh (interpolated from a coarser one) with that cutoff at 510 eV and a search for lower electronic and magnetic states, and are extrapolated from a smearing of 0.1 eV to none. PBEsol, RPBE and optB86b-vdW gave single points on the coarse mesh, with spin only where r²SCAN has moments and with those structures stretched to each one's own lattice, and take r²SCAN's correction for the mesh.", "search": "The potential found 16 forms and tried 61 paths between them. r²SCAN then made 27 relaxations, screened the saddles that could matter by single points, and made 17 climbing-image elastic bands, from bent starts. No saddle's vibrations were calculated. The search lets the guest push out a host atom that stays near, but adds no other defect to the ideal crystal. This is diffusion through the perfect lattice, while in a real film grain boundaries are often much faster.", "definitions": "The migration barrier is the highest saddle of the lowest path found on which the guest can travel without end, over the defect's lowest form. The highest saddle over the guest's own element is the solution energy plus the barrier. The guest comes from body-centred cubic Cr, begun antiferromagnetic, whose atoms' moments, in μB, are 2.5 in r²SCAN, 0.0 in PBEsol, 1.4 in RPBE and 0.8 in optB86b-vdW. A relaxation volume is by how much the defect would swell the crystal at a fixed shape (which the bulk modulus also assumes), and directions are on the conventional cell's three axes.", "known_errors": "Interstitials' barriers in compounds haven't been checked against measurements. In tests, a final mesh 1.6 times as dense moved 9 barriers by 0.01 eV on average (0.4% of their size, and 0.03 eV at most), and 21 vacancies' formation energies by 0.03 eV on average (1.4% of their size, and 0.13 eV at most). Cells of twice the size moved 14 barriers by 0.09 eV on average (3.0% of their size, and 0.39 eV at most), and 12 vacancies' formation energies by 0.07 eV on average (2.3% of their size, and 0.29 eV at most). VASP in our DFT code's place moved 7 barriers by 0.01 eV on average (0.3% of their size, and 0.02 eV at most), and 4 vacancies' formation energies by 0.01 eV on average (0.3% of their size, and 0.02 eV at most). The search can miss a lower path or form. Of 53 routes that a test searched again, twice as hard and with other potentials, 4 ended with a saddle or a resting form over 0.1 eV lower, and 2 with one that much higher, by up to 23% of the barrier. ", "host": {"name": "RhSi", "structure": "MnP type", "space_group": "Pnma (62)", "r²SCAN lattice constants, Å": [5.545, 3.092, 6.376], "r²SCAN bulk modulus, GPa": 218, "supercell": "96 sites, at least 11.26 Å from their images", "formation energy, eV per atom": {"r²SCAN": -0.85, "PBEsol": -0.89, "RPBE": -0.79, "optB86b-vdW": -0.78}, "r²SCAN mean Bader charges, e": {"Rh": -0.81, "Si": 0.81}, "r²SCAN chemical potentials, in eV from the pure elements'": {"Rh-rich": {"Rh": 0.0, "Si": -1.69}, "Si-rich": {"Rh": -1.69, "Si": 0.0}}}, "values": {"migration barrier, eV": {"r²SCAN": 0.76, "PBEsol": 1.04, "RPBE": 0.88, "optB86b-vdW": 1.08}, "solution energy, eV": {"r²SCAN": 3.25, "PBEsol": 3.47, "RPBE": 3.05, "optB86b-vdW": 3.13}, "highest saddle over the guest's own element, eV": {"r²SCAN": 4.02, "PBEsol": 4.51, "RPBE": 3.93, "optB86b-vdW": 4.21}, "directions": "That barrier is for travel along [0 1 0] or any equivalent.", "migration barrier within the (1 0 0) plane or any equivalent, eV": {"r²SCAN": 0.93, "PBEsol": 1.32, "RPBE": 1.08, "optB86b-vdW": 1.3}, "migration barrier in all three dimensions, eV": {"r²SCAN": 1.47, "PBEsol": 1.68, "RPBE": 1.4, "optB86b-vdW": 1.62}, "agreement": "r²SCAN, PBEsol, RPBE and optB86b-vdW put the migration barrier from 0.76 to 1.08 eV, a spread of 42% of r²SCAN's value."}, "rates": {"about": "Each is log₁₀ of a rate in s⁻¹, as ν exp(−E/kT) with that functional's energy. ν is 3.7 THz, the frequency in a sine-shaped well of the limiting hop's r²SCAN height, length and mass. That leaves out the entropy and the number of equivalent hops, which can add two or more decades, and an error of 0.1 eV is 0.75 decades at 400 °C.", "one interstitial's passages over the highest saddle": {"100 °C": {"r²SCAN": 2.3, "PBEsol": -1.5, "RPBE": 0.7, "optB86b-vdW": -2.0}, "400 °C": {"r²SCAN": 6.9, "PBEsol": 4.8, "RPBE": 6.0, "optB86b-vdW": 4.5}, "800 °C": {"r²SCAN": 9.0, "PBEsol": 7.7, "RPBE": 8.4, "optB86b-vdW": 7.5}}}, "the lowest form, in r²SCAN": {"form": "The guest lies off the sites, 1.87 Å from the nearest.", "guest's nearest atoms' distances, Å": {"Si": [2.23, 2.23, 2.33, 2.38], "Rh": [2.46, 2.46, 2.49, 2.49, 2.51, 2.76]}, "guest's Bader charge, e": 0.6, "guest's Bader volume, Å³": 8.9, "guest's moment, μB": 2.15, "relaxation volume, Å³": 17.4, "atoms around the guest (x y z from it, Å)": "Si 0.26 1.87 -1.20; Si 0.25 -1.87 -1.20; Si -0.58 0.00 2.26; Si 2.37 0.00 -0.20; Rh -1.54 1.79 0.67; Rh -1.54 -1.79 0.67; Rh 1.25 1.77 1.24; Rh 1.25 -1.77 1.24; Rh -1.56 0.00 -1.97; Rh 1.19 0.00 -2.48; Si -3.23 0.00 -0.25"}, "the highest saddle, in r²SCAN": {"on a hop in which": "an atom of Si moves 1.93 Å and the guest moves 1.77 Å", "guest's nearest atoms' distances, Å": {"Si": [2.37, 2.38, 2.64, 2.86, 3.05], "Rh": [2.42, 2.44, 2.59, 2.65]}, "guest's Bader charge, e": 0.84, "guest's Bader volume, Å³": 10.3, "guest's moment, μB": 2.98, "relaxation volume, Å³": 18.3, "atoms around the guest (x y z from it, Å)": "Si 0.30 -0.57 2.28; Si -2.16 0.93 -0.30; Rh -1.03 -0.70 -2.08; Rh 1.90 -0.70 -1.35; Rh 1.80 1.11 1.49; Si 0.05 2.61 0.43; Rh -1.02 1.29 2.07; Si -1.97 -2.05 -0.29; Si 0.77 0.87 -2.82; Rh -0.96 2.35 -1.81; Rh 1.76 -2.23 1.43; Rh 1.80 2.36 -1.21; Rh -1.03 -2.35 1.93"}, "path": {"about": "Energies here are r²SCAN's with the quicker settings, over form A, which is the lowest with the final ones. These hops can be repeated without end, and each round advances the guest by 3.09 Å along [0 1 0] on average.", "forms": {"A": {"energy, eV": 0.0, "form": "The guest lies off the sites, 1.87 Å from the nearest."}, "B": {"energy, eV": 0.65, "form": "The guest is on a site of Si, 0.26 Å from its centre. An atom of Si (2.3 Å from the guest) lies off the sites, 2.32 Å from an atom of Si."}}, "hops": [{"from": "A", "to": "B", "in which": "an atom of Si moves 1.93 Å and the guest moves 1.77 Å", "top, eV": 0.76}, {"from": "B", "to": "A", "in which": "an atom of Si moves 1.93 Å and the guest moves 1.77 Å", "top, eV": 0.76}]}, "run_times": ["r²SCAN relaxation of the perfect supercell, in our DFT code (96 atoms): 36 s on 16 vCPUs (AMD EPYC).", "r²SCAN single points at the full cutoff, on the fine mesh with a search for lower electronic states, and on the coarse mesh, in our DFT code, 7 runs (96 to 97 atoms): 26 to 72 s each on one H100.", "single points in PBEsol, RPBE, optB86b-vdW, in our DFT code, 2 runs (96 to 97 atoms): 10 to 98 s each on one H100.", "relaxations of a reference crystal or molecule in each functional, in our DFT code, 8 runs (1 to 8 atoms): 6 to 96 s each on 8 vCPUs (AMD EPYC, AMD EPYC 9755).", "a search for forms and paths with the learned potential PET-OMat-S 1.0, which only proposes structures (97 atoms): 693 s on 8 vCPUs (AMD EPYC).", "a stretch of the search for the lowest path, which is many r²SCAN relaxations and elastic bands, in our DFT code (97 atoms): 1,172 s on one H100."]}